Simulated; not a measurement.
{"material": "R-3m CaCN₂(01-12) on Fm-3m ZrO₂(111)", "family": "junctions of semiconductors and insulators", "design": {"substrate": "ZrO2 Fm-3m", "film": "CaCN2", "fit": 1}, "method": "One abrupt interface between two stoichiometric slabs in vacuum, at 0 K, with the film strained to the substrate. Indices are on the axes of each space group's standard setting. Each crystal was relaxed beforehand in r²SCAN+rVV10 in VASP. The learned potential PET-MAD ranked its faces and endings, and with D3 chose the arrangement, and but for magnetic metals and some other magnets set the film's thinning and inner displacements and each slab's far face, which DFT holds as they are. r²SCAN+rVV10 in our DFT code (PAW, 480 eV, dipole correction) relaxed up to 6 Å on each side of the interface, and the same atoms of each slab alone, for up to three pairs of endings. The values are those of the pair with the highest work of separation less the cost of its two cuts, which is the potential's less what the bare slabs gain in DFT. Band edges are those of the unstrained bulk crystals in HSE06, plus any spin–orbit shift from r²SCAN in VASP, lined up by the atoms' potentials in each slab's middle, and followed to the interface along any field there.", "check_against_measurements": {"summary": "The valence offsets were compared with published measurements on 103 pairs, whatever face was measured, and the conduction offsets on 40, many of them derived from measured gaps. They were 0.91 and 0.93 eV off (root mean square). Half of the valence offsets were within 0.38 eV, but 19 missed by over 1 eV, and the worst by 3.9 eV. Sorted afterwards, those with a face that is said to be made neutral by a partly filled plane, or with a warning of a field, did no better than predicting no change, and those with a gap of over 6 eV were about 1.2 eV off. The work and the dipole are unchecked. About a fifth of the library was added after this comparison: most of its magnets, ordered alloys and semimetals, every crystal of over 24 atoms, and those with Pr, Nd or a noble gas.", "properties": {"valence offset": {"bar": "missed, with a mean error in a change of 0.92 eV, against a bar of 0.35 and 1.76 for predicting no change", "least_change_taken_as_resolved": "0.95 eV"}, "conduction offset": {"bar": "missed, with a mean error in a change of 0.70 eV, against a bar of 0.35 and 1.42 for predicting no change", "least_change_taken_as_resolved": "0.95 eV"}}}, "known_limit": "Our DFT code often warns that a k-mesh, which is shifted off Γ, lacks the crystal's symmetry. For 107 bulk crystals with that warning, the HSE06 gaps were within 0.1 eV of VASP's. Its effect on the slabs is untested.", "warnings": ["Nothing tests how far the two crystals would react in time, or whether this interface could be grown. Other faces, endings or oxygen contents can give very different values."], "substrate": {"formula": "ZrO2", "space_group": "Fm-3m", "lattice_lengths_A": [5.081, 5.081, 5.081], "face": "(111)", "cells_in_the_ending": 1, "outer_planes_before_relaxing": "O, Zr at 0.7 Å, O at 1.5 Å, O at 2.9 Å", "on_the_relaxed_bare_face": "each element's outermost atom lies at a depth of 0.0 Å for O and 0.8 Å for Zr", "hse06_gap_eV": 5.0, "r2scan_rvv10_gap_without_spin_orbit_coupling_eV": 3.89, "spin_orbit_coupling_included": true, "bare_ionisation_energy_eV": 7.88, "bare_electron_affinity_eV": 2.89}, "film": {"formula": "CaCN2", "space_group": "R-3m", "lattice_lengths_A": [3.667, 3.667, 14.834], "face": "(01-12)", "cells_in_the_ending": 1, "outer_planes_before_relaxing": "N, CaC at 0.5 Å, N at 1.0 Å, N at 2.9 Å", "on_the_relaxed_bare_face": "each element's outermost atom lies at a depth of 0.0 Å for N, 0.3 Å for C and 0.4 Å for Ca", "note": "The lattice lengths are the unstrained crystal's, and the bare levels the strained film's.", "hse06_gap_eV": 4.85, "r2scan_rvv10_gap_without_spin_orbit_coupling_eV": 3.92, "spin_orbit_coupling_included": false, "bare_ionisation_energy_eV": 5.46, "bare_electron_affinity_eV": 0.61}, "fit": "4 cells of CaCN₂(01-12) on 7 of ZrO₂(111), with [2-1-10] along [10-1], in 78.2 Å² and 259 atoms; the film is strained by +4.2% and −4.8% in the plane and +1.1% along its normal", "values": {"valence_offset_eV": 1.21, "conduction_offset_eV": 1.07, "work_of_separation_J_per_m2": 0.95, "shortest_distance_across_A": 2.22, "interface_dipole_eV": -1.21, "alignment": "staggered (type II), with the lower conduction edge in ZrO₂ and the higher valence edge in CaCN₂"}, "standard_errors": {}, "definitions": {"valence_offset_eV": "The film's valence edge less the substrate's.", "conduction_offset_eV": "The film's conduction edge less the substrate's.", "work_of_separation_J_per_m2": "The energy to part the interface into two relaxed slabs, with the film still strained.", "shortest_distance_across_A": "The shortest distance between an atom of the substrate and one of the film.", "interface_dipole_eV": "How far joining raises the film's levels against the substrate's, from where a common vacuum level puts them."}, "search": ["the learned potential PET-MAD, with D3's dispersion, relaxed 32 placings, and has a work of separation of 0.98 J/m² for this one", "ZrO₂ ends, before relaxing and in one cell of its face, in O, Zr at 0.7 Å, O at 1.5 Å, O at 2.9 Å", "CaCN₂ ends, before relaxing and in one cell of its face, in N, CaC at 0.5 Å, N at 1.0 Å, N at 2.9 Å"], "other_endings": [], "bonding": "shortest distance across 2.22 Å (Ca–O, the film's atom first); contacts within 1.17 times their covalent radii and 0.7 Å of both atoms' shortest: Ca–O 5.1 per nm² at 2.22–2.35 Å, N–Zr 3.8 per nm² at 2.34–2.40 Å", "structure": {"cell_A": [[3.593, 0.0, 0.0], [-1.796, 21.779, 0.0], [0.0, 0.0, 53.76]], "symbols": "O Zr O O Zr O O Zr O O Zr O O Zr O O Zr O O Zr O O Zr O O Zr O O Zr O O Zr O O Zr O O Zr O O Zr O O Zr O O Zr O O Zr O O Zr O O Zr O O Zr O O Zr O O Zr O O Zr O O Zr O O Zr O O Zr O O Zr O O Zr O O Zr O O Zr O O Zr O O Zr O O Zr O O Zr O O Zr O O Zr O O Zr O O Zr O O Zr O O Zr O O Zr O O Zr O O Zr O O Zr O O Zr O O Zr O O Zr O O Zr O O Zr O N Ca C N N Ca C N N Ca C N N Ca C N N Ca C N N Ca C N N Ca C N N Ca C N N Ca C N N Ca C N N Ca C N N Ca C N N Ca C N N Ca C N N Ca C N N Ca C N N Ca C N N Ca C N N Ca C N N Ca C N N Ca C N N Ca C N N Ca C N N Ca C N N Ca C N N Ca C N N Ca C N N Ca C N", "substrate_atoms": 147, "positions_from_the_learned_potential_A": [[0.0, 2.07, 7.07], [1.79, 21.77, 7.86], [1.8, 1.04, 8.6], [-1.8, 21.78, 10.01], [1.79, 1.03, 10.76], [0.0, 2.07, 11.49], [1.8, 1.04, 12.96], [0.0, 2.07, 13.69], [3.59, 0.0, 14.42], [0.0, 2.07, 15.89], [-0.0, 0.0, 16.62], [1.8, 1.04, 17.36], [-0.0, 0.0, 18.82], [1.8, 1.04, 19.56], [0.0, 2.07, 20.29], [1.78, 0.93, 21.68], [-0.01, 2.18, 22.44], [3.55, 0.23, 23.29], [-0.02, 2.51, 24.9], [-0.01, 0.27, 25.33], [1.78, 1.09, 26.03], [1.8, 5.19, 7.07], [1.79, 3.1, 7.86], [0.0, 4.15, 8.6], [1.8, 3.11, 10.01], [-0.0, 4.15, 10.76], [1.8, 5.18, 11.49], [-0.0, 4.15, 12.96], [1.8, 5.19, 13.69], [1.8, 3.11, 14.42], [1.8, 5.19, 15.89], [1.8, 3.11, 16.62], [-0.0, 4.15, 17.36], [1.8, 3.11, 18.82], [-0.0, 4.15, 19.56], [1.8, 5.19, 20.29], [-0.01, 4.27, 21.78], [1.79, 5.19, 22.47], [1.78, 3.01, 23.0], [1.76, 4.99, 24.58], [1.78, 3.27, 25.75], [-0.06, 4.59, 26.48], [0.0, 8.3, 7.07], [-0.0, 6.21, 7.86], [1.8, 7.26, 8.6], [0.0, 6.22, 10.01], [1.79, 7.26, 10.76], [0.0, 8.3, 11.49], [1.8, 7.26, 12.96], [0.0, 8.3, 13.69], [-0.0, 6.22, 14.42], [0.0, 8.3, 15.89], [-0.0, 6.22, 16.62], [1.8, 7.26, 17.36], [-0.0, 6.22, 18.82], [1.8, 7.26, 19.56], [0.0, 8.3, 20.29], [1.79, 7.2, 21.71], [-0.01, 8.33, 22.45], [-0.02, 6.35, 23.28], [-0.01, 8.55, 24.88], [-0.02, 6.29, 25.31], [1.78, 7.13, 25.95], [1.8, 11.41, 7.07], [1.79, 9.33, 7.86], [0.0, 10.37, 8.6], [1.8, 9.33, 10.01], [-0.0, 10.37, 10.76], [1.8, 11.41, 11.49], [-0.0, 10.37, 12.96], [1.8, 11.41, 13.69], [1.8, 9.33, 14.42], [1.8, 11.41, 15.89], [1.8, 9.33, 16.62], [-0.0, 10.37, 17.36], [1.8, 9.33, 18.82], [0.0, 10.37, 19.56], [1.8, 11.41, 20.29], [0.0, 10.36, 21.73], [1.8, 11.31, 22.54], [1.79, 9.25, 23.13], [1.82, 11.22, 24.68], [1.77, 9.32, 25.71], [0.05, 10.6, 26.49], [0.0, 14.52, 7.07], [-0.0, 12.44, 7.86], [1.8, 13.48, 8.6], [0.0, 12.44, 10.01], [1.79, 13.48, 10.76], [0.0, 14.52, 11.49], [1.8, 13.48, 12.96], [0.0, 14.52, 13.69], [-0.0, 12.45, 14.42], [0.0, 14.52, 15.89], [-0.0, 12.45, 16.62], [1.8, 13.48, 17.36], [-0.0, 12.45, 18.82], [1.8, 13.48, 19.56], [0.0, 14.52, 20.29], [1.81, 13.63, 21.89], [0.01, 14.56, 22.53], [0.01, 12.34, 23.22], [0.05, 14.43, 24.58], [0.03, 12.4, 25.35], [1.83, 13.38, 26.09], [1.8, 17.63, 7.07], [1.79, 15.55, 7.86], [0.0, 16.59, 8.6], [1.8, 15.55, 10.01], [-0.0, 16.59, 10.76], [1.8, 17.63, 11.49], [-0.0, 16.59, 12.96], [1.8, 17.63, 13.69], [1.8, 15.56, 14.42], [1.8, 17.63, 15.89], [1.8, 15.56, 16.62], [-0.0, 16.59, 17.36], [1.8, 15.56, 18.82], [0.0, 16.59, 19.56], [1.8, 17.63, 20.29], [0.02, 16.54, 21.72], [1.82, 17.66, 22.5], [1.84, 15.85, 23.49], [1.85, 17.92, 25.47], [1.89, 15.45, 25.55], [0.11, 15.98, 26.55], [0.0, 20.74, 7.07], [-0.0, 18.66, 7.86], [1.8, 19.7, 8.6], [0.0, 18.67, 10.01], [1.79, 19.7, 10.76], [0.0, 20.74, 11.49], [1.8, 19.7, 12.96], [0.0, 20.74, 13.69], [0.0, 18.67, 14.42], [0.0, 20.74, 15.89], [0.0, 18.67, 16.62], [1.8, 19.7, 17.36], [0.0, 18.67, 18.82], [1.8, 19.7, 19.56], [0.0, 20.74, 20.29], [1.8, 19.78, 21.88], [-0.0, 20.82, 22.49], [0.04, 18.45, 23.38], [-0.1, 20.69, 24.57], [0.1, 18.97, 25.7], [1.6, 20.42, 26.46], [1.77, 14.25, 46.69], [-0.02, 12.74, 46.28], [2.0, 15.4, 46.37], [1.77, 11.12, 46.01], [-0.0, 12.87, 43.87], [1.8, 11.27, 43.49], [0.22, 13.99, 43.42], [0.44, 15.11, 42.97], [1.83, 11.61, 41.06], [0.44, 15.41, 40.51], [2.01, 12.69, 40.51], [2.2, 13.77, 39.96], [0.37, 15.79, 38.11], [2.13, 14.14, 37.56], [0.11, 11.42, 37.56], [0.3, 12.5, 37.01], [2.07, 14.52, 35.16], [0.23, 12.88, 34.61], [2.25, 15.6, 34.61], [1.99, 11.24, 34.06], [0.18, 13.19, 32.18], [1.95, 11.6, 31.65], [0.37, 14.33, 31.75], [0.57, 15.46, 31.33], [1.86, 11.77, 29.24], [0.51, 15.62, 28.84], [2.09, 12.97, 29.02], [2.32, 14.14, 28.84], [1.33, 8.8, 46.69], [-0.47, 7.29, 46.28], [1.55, 9.96, 46.37], [1.32, 5.68, 46.01], [-0.45, 7.43, 43.87], [1.35, 5.82, 43.49], [-0.23, 8.54, 43.42], [-0.01, 9.66, 42.97], [1.38, 6.16, 41.06], [-0.01, 9.96, 40.51], [1.56, 7.24, 40.51], [1.75, 8.32, 39.96], [-0.08, 10.34, 38.11], [1.68, 8.7, 37.56], [-0.34, 5.98, 37.56], [-0.15, 7.06, 37.01], [1.62, 9.08, 35.16], [-0.22, 7.43, 34.61], [1.8, 10.16, 34.61], [1.54, 5.79, 34.06], [-0.2, 7.69, 32.14], [1.6, 6.14, 31.62], [-0.04, 8.83, 31.68], [0.13, 9.94, 31.22], [1.68, 6.49, 29.05], [0.07, 10.3, 28.75], [1.76, 7.6, 28.54], [1.84, 8.73, 28.04], [0.88, 3.36, 46.69], [2.67, 1.85, 46.28], [1.1, 4.51, 46.37], [0.87, 0.23, 46.01], [2.69, 1.98, 43.87], [0.9, 0.38, 43.49], [2.92, 3.1, 43.42], [3.14, 4.22, 42.97], [0.93, 0.72, 41.06], [3.13, 4.52, 40.51], [1.11, 1.8, 40.51], [1.3, 2.88, 39.96], [3.07, 4.9, 38.11], [1.23, 3.25, 37.56], [2.81, 0.53, 37.56], [2.99, 1.61, 37.01], [1.17, 3.63, 35.16], [2.92, 1.99, 34.61], [1.35, 4.71, 34.61], [1.09, 0.35, 34.06], [3.01, 2.26, 32.09], [1.23, 0.62, 31.6], [3.2, 3.38, 31.61], [-0.2, 4.5, 31.13], [1.37, 0.79, 29.06], [-0.11, 4.72, 28.7], [1.54, 1.89, 28.57], [1.7, 3.02, 28.08], [-1.37, 19.69, 46.69], [0.43, 18.18, 46.28], [-1.15, 20.84, 46.37], [2.22, 16.57, 46.01], [0.45, 18.32, 43.87], [-1.35, 16.71, 43.49], [0.67, 19.43, 43.42], [0.89, 20.55, 42.97], [-1.32, 17.05, 41.06], [0.89, 20.85, 40.51], [-1.13, 18.13, 40.51], [-0.95, 19.21, 39.96], [0.82, 21.23, 38.11], [-1.01, 19.59, 37.56], [0.56, 16.87, 37.56], [0.75, 17.95, 37.01], [-1.08, 19.97, 35.16], [0.68, 18.32, 34.61], [-0.89, 21.05, 34.61], [-1.15, 16.68, 34.06], [0.62, 18.67, 32.19], [-1.21, 17.02, 31.7], [0.93, 19.73, 31.66], [1.24, 20.79, 31.12], [-1.28, 17.29, 29.3], [1.42, 20.77, 28.67], [-0.75, 18.17, 28.65], [-0.21, 19.07, 28.01]], "relaxed_positions_A": [[0.0, 2.07, 7.07], [1.79, 21.77, 7.86], [1.8, 1.04, 8.6], [-1.8, 21.78, 10.01], [1.79, 1.03, 10.76], [0.0, 2.07, 11.49], [1.8, 1.04, 12.96], [0.0, 2.07, 13.69], [3.59, 0.0, 14.42], [0.0, 2.07, 15.89], [0.0, 0.0, 16.62], [1.8, 1.04, 17.36], [0.0, 0.0, 18.82], [1.8, 1.04, 19.56], [0.0, 2.07, 20.29], [1.78, 0.93, 21.68], [-0.01, 2.17, 22.45], [3.56, 0.22, 23.29], [-0.03, 2.5, 24.88], [-0.01, 0.27, 25.33], [1.77, 1.1, 26.04], [1.8, 5.19, 7.07], [1.79, 3.1, 7.86], [0.0, 4.15, 8.6], [1.8, 3.11, 10.01], [-0.0, 4.15, 10.76], [1.8, 5.18, 11.49], [0.0, 4.15, 12.96], [1.8, 5.19, 13.69], [1.8, 3.11, 14.42], [1.8, 5.19, 15.89], [1.8, 3.11, 16.62], [0.0, 4.15, 17.36], [1.8, 3.11, 18.82], [0.0, 4.15, 19.56], [1.8, 5.19, 20.29], [-0.01, 4.27, 21.77], [1.79, 5.19, 22.48], [1.78, 3.02, 23.0], [1.76, 4.99, 24.58], [1.77, 3.25, 25.76], [-0.05, 4.58, 26.49], [0.0, 8.3, 7.07], [-0.0, 6.21, 7.86], [1.8, 7.26, 8.6], [0.0, 6.22, 10.01], [1.79, 7.26, 10.76], [0.0, 8.3, 11.49], [1.8, 7.26, 12.96], [0.0, 8.3, 13.69], [0.0, 6.22, 14.42], [0.0, 8.3, 15.89], [0.0, 6.22, 16.62], [1.8, 7.26, 17.36], [0.0, 6.22, 18.82], [1.8, 7.26, 19.56], [0.0, 8.3, 20.29], [1.79, 7.2, 21.71], [-0.0, 8.33, 22.46], [-0.02, 6.35, 23.29], [-0.01, 8.54, 24.86], [-0.01, 6.28, 25.31], [1.78, 7.12, 25.95], [1.8, 11.41, 7.07], [1.79, 9.33, 7.86], [0.0, 10.37, 8.6], [1.8, 9.33, 10.01], [-0.0, 10.37, 10.76], [1.8, 11.41, 11.49], [0.0, 10.37, 12.96], [1.8, 11.41, 13.69], [1.8, 9.33, 14.42], [1.8, 11.41, 15.89], [1.8, 9.33, 16.62], [0.0, 10.37, 17.36], [1.8, 9.33, 18.82], [0.0, 10.37, 19.56], [1.8, 11.41, 20.29], [0.0, 10.36, 21.73], [1.8, 11.3, 22.55], [1.79, 9.25, 23.13], [1.82, 11.2, 24.68], [1.78, 9.3, 25.72], [0.05, 10.57, 26.49], [0.0, 14.52, 7.07], [-0.0, 12.44, 7.86], [1.8, 13.48, 8.6], [0.0, 12.44, 10.01], [1.79, 13.48, 10.76], [0.0, 14.52, 11.49], [1.8, 13.48, 12.96], [0.0, 14.52, 13.69], [0.0, 12.45, 14.42], [0.0, 14.52, 15.89], [0.0, 12.45, 16.62], [1.8, 13.48, 17.36], [0.0, 12.45, 18.82], [1.8, 13.48, 19.56], [0.0, 14.52, 20.29], [1.81, 13.63, 21.89], [0.0, 14.57, 22.54], [0.01, 12.34, 23.23], [0.05, 14.42, 24.59], [0.03, 12.38, 25.34], [1.83, 13.36, 26.08], [1.8, 17.63, 7.07], [1.79, 15.55, 7.86], [0.0, 16.59, 8.6], [1.8, 15.55, 10.01], [-0.0, 16.59, 10.76], [1.8, 17.63, 11.49], [0.0, 16.59, 12.96], [1.8, 17.63, 13.69], [1.8, 15.56, 14.42], [1.8, 17.63, 15.89], [1.8, 15.56, 16.62], [0.0, 16.59, 17.36], [1.8, 15.56, 18.82], [0.0, 16.59, 19.56], [1.8, 17.63, 20.29], [0.02, 16.54, 21.72], [1.82, 17.66, 22.51], [1.84, 15.85, 23.5], [1.85, 17.93, 25.48], [1.89, 15.43, 25.57], [0.11, 15.97, 26.56], [0.0, 20.74, 7.07], [-0.0, 18.66, 7.86], [1.8, 19.7, 8.6], [0.0, 18.67, 10.01], [1.79, 19.7, 10.76], [0.0, 20.74, 11.49], [1.8, 19.7, 12.96], [0.0, 20.74, 13.69], [0.0, 18.67, 14.42], [0.0, 20.74, 15.89], [0.0, 18.67, 16.62], [1.8, 19.7, 17.36], [0.0, 18.67, 18.82], [1.8, 19.7, 19.56], [0.0, 20.74, 20.29], [1.8, 19.78, 21.88], [-0.0, 20.81, 22.5], [0.03, 18.46, 23.39], [-0.09, 20.7, 24.59], [0.09, 18.98, 25.72], [1.61, 20.43, 26.47], [1.78, 14.25, 46.65], [-0.01, 12.74, 46.24], [2.01, 15.4, 46.32], [1.78, 11.12, 45.96], [0.01, 12.88, 43.83], [1.8, 11.27, 43.44], [0.23, 13.99, 43.38], [0.45, 15.11, 42.93], [1.83, 11.61, 41.02], [0.45, 15.41, 40.47], [2.02, 12.69, 40.47], [2.21, 13.77, 39.92], [0.38, 15.79, 38.07], [2.14, 14.15, 37.52], [0.12, 11.43, 37.52], [0.31, 12.5, 36.97], [2.08, 14.53, 35.12], [0.24, 12.88, 34.56], [2.26, 15.6, 34.57], [2.0, 11.24, 34.02], [0.18, 13.18, 32.15], [1.96, 11.59, 31.64], [0.37, 14.32, 31.74], [0.57, 15.46, 31.34], [1.86, 11.78, 29.24], [0.5, 15.61, 28.85], [2.09, 12.97, 29.03], [2.32, 14.15, 28.85], [1.34, 8.81, 46.65], [-0.46, 7.3, 46.24], [1.56, 9.96, 46.32], [1.33, 5.68, 45.96], [-0.44, 7.43, 43.83], [1.36, 5.83, 43.44], [-0.22, 8.55, 43.38], [0.0, 9.67, 42.93], [1.39, 6.17, 41.02], [-0.0, 9.97, 40.47], [1.57, 7.25, 40.47], [1.76, 8.33, 39.92], [-0.07, 10.35, 38.07], [1.69, 8.7, 37.52], [-0.33, 5.98, 37.52], [-0.14, 7.06, 36.97], [1.63, 9.08, 35.12], [-0.21, 7.44, 34.56], [1.81, 10.16, 34.57], [1.55, 5.79, 34.02], [-0.2, 7.69, 32.11], [1.61, 6.14, 31.6], [-0.02, 8.82, 31.66], [0.15, 9.94, 31.2], [1.68, 6.48, 29.05], [0.07, 10.3, 28.75], [1.76, 7.6, 28.55], [1.84, 8.73, 28.06], [0.89, 3.36, 46.65], [2.68, 1.85, 46.24], [1.11, 4.51, 46.32], [0.88, 0.24, 45.96], [2.7, 1.99, 43.83], [0.91, 0.38, 43.44], [2.93, 3.1, 43.38], [3.15, 4.22, 42.93], [0.94, 0.72, 41.02], [3.14, 4.52, 40.47], [1.12, 1.8, 40.47], [1.31, 2.88, 39.92], [3.08, 4.9, 38.07], [1.24, 3.26, 37.52], [2.81, 0.54, 37.52], [3.0, 1.62, 36.97], [1.18, 3.64, 35.12], [2.93, 1.99, 34.56], [1.36, 4.72, 34.57], [1.1, 0.35, 34.02], [3.01, 2.26, 32.06], [1.23, 0.63, 31.58], [3.21, 3.38, 31.6], [-0.18, 4.5, 31.12], [1.37, 0.78, 29.06], [-0.11, 4.72, 28.71], [1.54, 1.9, 28.59], [1.71, 3.03, 28.11], [-1.36, 19.7, 46.65], [0.44, 18.19, 46.24], [-1.14, 20.85, 46.32], [2.23, 16.57, 45.96], [0.46, 18.32, 43.83], [-1.34, 16.72, 43.44], [0.68, 19.44, 43.38], [0.9, 20.56, 42.93], [-1.31, 17.06, 41.02], [0.9, 20.86, 40.47], [-1.12, 18.14, 40.47], [-0.94, 19.21, 39.92], [0.83, 21.24, 38.07], [-1.0, 19.59, 37.52], [0.57, 16.87, 37.52], [0.76, 17.95, 36.97], [-1.07, 19.97, 35.12], [0.69, 18.33, 34.56], [-0.88, 21.05, 34.57], [-1.14, 16.68, 34.02], [0.6, 18.66, 32.16], [-1.21, 17.01, 31.68], [0.93, 19.73, 31.64], [1.25, 20.79, 31.11], [-1.29, 17.29, 29.29], [1.43, 20.77, 28.67], [-0.76, 18.18, 28.66], [-0.21, 19.09, 28.03]], "largest_force_eV_per_A": 0.06}, "notes_on_the_results": {"warnings": ["In the slab of CaCN₂, the elements' potentials have shifted from the bulk's by amounts that differ by 0.25 eV, and their mean places its edges."]}, "run_times": ["structure search with the learned potential PET-MAD and D3 (259 atoms): 789 s on 16 vCPUs (AMD EPYC).", "r²SCAN+rVV10 potentials and edges of a bulk crystal in our DFT code, 2 runs (3 to 4 atoms): 3 to 5 s each on 16 vCPUs (AMD EPYC).", "HSE06 band edges of a bulk crystal in our DFT code, 2 runs (3 to 4 atoms): 7 to 8 s each on 16 vCPUs (Intel Xeon).", "r²SCAN+rVV10 relaxation of a slab in our DFT code (259 atoms): 866 s on 60 vCPUs (Intel Xeon).", "r²SCAN+rVV10 single point of a slab in our DFT code (259 atoms): 218 s on 60 vCPUs (Intel Xeon).", "r²SCAN+rVV10 relaxation of a slab in our DFT code, 2 runs (112 to 147 atoms): 162 to 164 s each on 16 vCPUs (Intel Xeon).", "r²SCAN+rVV10 single point of a slab in our DFT code, 2 runs (112 to 147 atoms): 87 to 119 s each on 16 vCPUs (Intel Xeon)."]}